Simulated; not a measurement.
{"material": "P-3m1 TiTe₂(0001) on Pbcm PbO(100)", "family": "metals on semiconductors and insulators", "design": {"substrate": "PbO", "film": "TiTe2", "fit": 1}, "method": "One abrupt interface between two stoichiometric slabs in vacuum, at 0 K, with the film strained to the substrate. Indices are on the axes of each space group's standard setting. Each crystal was relaxed beforehand in r²SCAN+rVV10 in VASP. The learned potential PET-MAD ranked its faces and endings, and with D3 chose the arrangement, and but for magnetic metals and some other magnets set the film's thinning and inner displacements and each slab's far face, which DFT holds as they are. r²SCAN+rVV10 in our DFT code (PAW, 480 eV, dipole correction) relaxed up to 6 Å on each side of the interface, and the same atoms of each slab alone, for up to three pairs of endings. The values are those of the pair with the highest work of separation less the cost of its two cuts, which is the potential's less what the bare slabs gain in DFT. Band edges are those of the unstrained bulk crystals in HSE06, plus any spin–orbit shift from r²SCAN in VASP, lined up by the atoms' potentials in each slab's middle, and followed to the interface along any field there.", "check_against_measurements": {"summary": "The barriers were compared with published measurements on 249 pairs, whatever face was measured and with a pair's two barriers related by its measured gap, and were 0.45 eV off for electrons and 0.53 for holes (root mean square), with the largest misses on wide gaps. Their differences between two substrates under one metal beat predicting none, though for electrons only narrowly without the gaps of over 5 eV, but those between two metals on one substrate didn't: they were 0.44 eV off against 0.38, though 70% of those measured at 0.2 eV or more had the right sign. The works were compared with those of 62 pairs, mostly from liquid drops on ceramics or glass and then raised by 28% (the median by which the solid metals' calculated surface energies exceed their liquids' measured surface tensions), and were 0.76 J/m² too high on average, most of all on nitrides, SiC and diamond, and their differences were worse than predicting none (1.04 against 0.54 J/m²). The dipole is unchecked. Where two metals' barriers were calculated to differ by 0.65 eV or more, the measured difference was typically a third of that, so a ranking of metals is the calculation's, and may not hold in real contacts. The 25 electron barriers that were calculated at 0.6 eV or less, with 1.5 eV or more for holes, were 0.5 eV too low on average. About a fifth of the library was added after this comparison: most of its magnets, ordered alloys and semimetals, every crystal of over 24 atoms, and those with Pr, Nd or a noble gas. Eleven electron barriers with those metals, seven of them Cr's, were then 0.77 eV off, or 0.43 without Cr on BN, which was 2.2 eV too low. Three more were stopped unfinished.", "properties": {"electron barrier": {"bar": "missed, with an error in a change of substrate of 0.63 eV, against a bar of 0.40 and 1.31 for predicting no change", "least_change_taken_as_resolved": "0.65 eV"}, "hole barrier": {"bar": "missed, with an error in a change of substrate of 0.80 eV, against a bar of 0.40 and 1.71 for predicting no change", "least_change_taken_as_resolved": "0.8 eV"}}, "failed": {"a barrier's change between two metals on one substrate": "an error of 0.44 eV, against a bar of 0.40 and 0.38 for predicting no change", "work of separation": "an error in a change of 1.04 J/m², against a bar of 0.45 and 0.54 for predicting no change"}}, "known_limit": "Against measurements of liquid metals on crystals with a gap, this method's works of separation did worse than predicting no change. They are those of ideal, clean faces, and can be many times the measured ones, above all on diamond, SiC and nitrides.", "warnings": ["Nothing tests how far the two crystals would react in time, or whether this interface could be grown. Other faces, endings or oxygen contents can give very different values."], "substrate": {"formula": "PbO", "space_group": "Pbcm", "lattice_lengths_A": [5.915, 5.502, 4.724], "face": "(100)", "cells_in_the_ending": 1, "outer_planes_before_relaxing": "Pb₂, O₂ at 0.6 Å, O₂ at 2.2 Å, Pb₂ at 2.7 Å", "on_the_relaxed_bare_face": "each element's outermost atom lies at a depth of 0.0 Å for Pb and 0.6 Å for O", "hse06_gap_eV": 2.9, "r2scan_rvv10_gap_without_spin_orbit_coupling_eV": 2.45, "spin_orbit_coupling_included": true, "bare_ionisation_energy_eV": 5.45, "bare_electron_affinity_eV": 2.55}, "film": {"formula": "TiTe2", "space_group": "P-3m1", "lattice_lengths_A": [3.782, 3.782, 6.66], "face": "(0001)", "cells_in_the_ending": 1, "outer_planes_before_relaxing": "Te, Ti at 1.7 Å", "on_the_relaxed_bare_face": "each element's outermost atom lies at a depth of 0.0 Å for Te and 1.8 Å for Ti", "note": "The lattice lengths are the unstrained crystal's, and the bare levels the strained film's.", "bare_work_function_eV": 4.87}, "fit": "9 cells of TiTe₂(0001) on 4 of PbO(100), with [2-1-10] along [01-2], in 104.0 Å² and 182 atoms; the film is strained by −3.0% and −3.9% in the plane and +4.1% along its normal", "values": {"electron_barrier_eV": 1.99, "hole_barrier_eV": 0.91, "work_of_separation_J_per_m2": 0.3, "shortest_distance_across_A": 3.72, "interface_dipole_eV": 0.33}, "standard_errors": {}, "definitions": {"electron_barrier_eV": "The substrate's conduction edge less the Fermi level.", "hole_barrier_eV": "The Fermi level less the substrate's valence edge.", "work_of_separation_J_per_m2": "The energy to part the interface into two relaxed slabs, with the film still strained.", "shortest_distance_across_A": "The shortest distance between an atom of the substrate and one of the film.", "interface_dipole_eV": "How far joining raises the film's levels against the substrate's, from where a common vacuum level puts them."}, "search": ["the learned potential PET-MAD, with D3's dispersion, relaxed 32 placings, and has a work of separation of 0.36 J/m² for this one", "PbO ends, before relaxing and in one cell of its face, in Pb₂, O₂ at 0.6 Å, O₂ at 2.2 Å, Pb₂ at 2.7 Å", "TiTe₂ ends, before relaxing and in one cell of its face, in Te, Ti at 1.7 Å"], "other_endings": [], "bonding": "shortest distance across 3.72 Å (Te–Pb, the film's atom first); contacts within 1.17 times their covalent radii and 0.7 Å of both atoms' shortest: none", "structure": {"cell_A": [[9.448, 5.502, 0.0], [-9.448, 5.502, 0.0], [0.0, 0.0, 48.0]], "symbols": "Pb Pb O O O O Pb Pb Pb Pb O O O O Pb Pb Pb Pb O O O O Pb Pb Pb Pb O O O O Pb Pb Pb Pb O O O O Pb Pb Pb Pb O O O O Pb Pb Pb Pb O O O O Pb Pb Pb Pb O O O O Pb Pb Pb Pb O O O O Pb Pb Pb Pb O O O O Pb Pb Pb Pb O O O O Pb Pb Pb Pb O O O O Pb Pb Pb Pb O O O O Pb Pb Pb Pb O O O O Pb Pb Pb Pb O O O O Pb Pb Pb Pb O O O O Pb Pb Te Ti Te Te Ti Te Te Ti Te Te Ti Te Te Ti Te Te Ti Te Te Ti Te Te Ti Te Te Ti Te Te Ti Te Te Ti Te Te Ti Te Te Ti Te Te Ti Te Te Ti Te Te Ti Te Te Ti Te Te Ti Te", "substrate_atoms": 128, "positions_from_the_learned_potential_A": [[-1.17, 8.29, 6.77], [5.92, 5.42, 6.76], [8.28, 4.98, 7.33], [-3.53, 8.73, 7.33], [-3.53, 5.99, 8.92], [-1.17, 7.73, 8.92], [-3.53, 8.17, 9.49], [-1.17, 5.54, 9.48], [-1.18, 8.31, 12.7], [5.9, 5.44, 12.7], [8.27, 5.0, 13.27], [-3.54, 8.76, 13.27], [-3.54, 6.01, 14.86], [-1.18, 7.75, 14.86], [-3.54, 8.2, 15.43], [-1.18, 5.56, 15.43], [-1.18, 8.31, 18.61], [5.9, 5.44, 18.61], [8.27, 5.0, 19.18], [-3.54, 8.76, 19.18], [-3.54, 6.01, 20.77], [-1.18, 7.75, 20.77], [-3.54, 8.2, 21.34], [-1.18, 5.56, 21.34], [-1.2, 8.33, 24.57], [5.88, 5.47, 24.57], [8.27, 5.01, 25.11], [-3.54, 8.79, 25.11], [-3.54, 6.06, 26.69], [-1.17, 7.79, 26.72], [-3.56, 8.24, 27.29], [-1.22, 5.59, 27.26], [3.55, 2.79, 6.77], [1.19, 5.42, 6.76], [3.56, 4.98, 7.33], [1.19, 3.23, 7.33], [-8.26, 5.99, 8.92], [3.56, 2.22, 8.92], [1.2, 2.67, 9.49], [-5.89, 5.54, 9.48], [3.54, 2.81, 12.7], [1.18, 5.44, 12.7], [3.54, 5.0, 13.27], [1.18, 3.25, 13.27], [-8.27, 6.01, 14.86], [3.54, 2.25, 14.86], [1.18, 2.69, 15.43], [-5.9, 5.56, 15.43], [3.54, 2.81, 18.61], [1.18, 5.44, 18.61], [3.54, 5.0, 19.18], [1.18, 3.25, 19.18], [-8.27, 6.01, 20.77], [3.54, 2.25, 20.77], [1.18, 2.69, 21.34], [-5.9, 5.56, 21.34], [3.52, 2.83, 24.58], [1.17, 5.47, 24.58], [3.54, 5.01, 25.12], [1.18, 3.29, 25.11], [-8.26, 6.02, 26.73], [3.53, 2.28, 26.73], [1.13, 2.71, 27.3], [-5.9, 5.59, 27.29], [3.55, 8.29, 6.77], [-8.25, 5.42, 6.76], [-5.89, 4.98, 7.33], [1.19, 8.73, 7.33], [1.19, 5.99, 8.92], [3.56, 7.73, 8.92], [1.2, 8.17, 9.49], [3.56, 5.54, 9.48], [3.54, 8.31, 12.7], [-8.27, 5.44, 12.7], [-5.9, 5.0, 13.27], [1.18, 8.76, 13.27], [1.18, 6.01, 14.86], [3.54, 7.75, 14.86], [1.18, 8.2, 15.43], [3.54, 5.56, 15.43], [3.54, 8.31, 18.61], [-8.27, 5.44, 18.61], [-5.9, 5.0, 19.18], [1.18, 8.76, 19.18], [1.18, 6.01, 20.77], [3.54, 7.75, 20.77], [1.18, 8.2, 21.34], [3.54, 5.56, 21.34], [3.51, 8.33, 24.57], [-8.29, 5.47, 24.59], [-5.9, 5.01, 25.11], [1.19, 8.79, 25.13], [1.18, 6.04, 26.73], [3.55, 7.77, 26.72], [1.17, 8.23, 27.31], [3.52, 5.57, 27.31], [-1.17, 2.79, 6.77], [-3.53, 5.42, 6.76], [-1.17, 4.98, 7.33], [-3.53, 3.23, 7.33], [5.92, 5.99, 8.92], [-1.17, 2.22, 8.92], [-3.53, 2.67, 9.49], [8.28, 5.54, 9.48], [-1.18, 2.81, 12.7], [-3.54, 5.44, 12.7], [-1.18, 5.0, 13.27], [-3.54, 3.25, 13.27], [5.9, 6.01, 14.86], [-1.18, 2.25, 14.86], [-3.54, 2.69, 15.43], [8.27, 5.56, 15.43], [-1.18, 2.81, 18.61], [-3.54, 5.44, 18.61], [-1.18, 5.0, 19.18], [-3.54, 3.25, 19.18], [5.9, 6.01, 20.77], [-1.18, 2.25, 20.77], [-3.54, 2.69, 21.34], [8.27, 5.56, 21.34], [-1.19, 2.83, 24.54], [-3.57, 5.47, 24.55], [-1.18, 5.01, 25.09], [-3.54, 3.29, 25.08], [5.9, 6.02, 26.71], [-1.18, 2.24, 26.68], [-3.55, 2.72, 27.26], [8.24, 5.56, 27.29], [-1.81, 6.83, 41.24], [-2.85, 8.66, 39.46], [-0.75, 8.67, 37.7], [-1.79, 6.85, 34.42], [-2.83, 8.66, 32.64], [-0.74, 8.66, 30.87], [1.34, 8.67, 41.24], [0.3, 10.49, 39.46], [-7.05, 5.0, 37.7], [1.35, 8.68, 34.43], [0.31, 10.49, 32.65], [-7.05, 5.0, 30.9], [-4.96, 5.0, 41.24], [-6.0, 6.83, 39.46], [-3.9, 6.83, 37.7], [-4.95, 5.0, 34.43], [-5.98, 6.83, 32.66], [-3.88, 6.81, 30.88], [1.34, 5.0, 41.24], [0.3, 6.83, 39.46], [2.4, 6.83, 37.7], [1.37, 5.01, 34.42], [0.32, 6.83, 32.67], [2.41, 6.83, 30.89], [4.49, 6.83, 41.24], [3.45, 8.66, 39.46], [-3.9, 3.16, 37.7], [4.51, 6.83, 34.42], [3.45, 8.66, 32.68], [-3.89, 3.17, 30.94], [-1.81, 3.16, 41.24], [-2.85, 4.99, 39.46], [-0.75, 5.0, 37.7], [-1.79, 3.16, 34.43], [-2.83, 5.0, 32.68], [-0.73, 4.99, 30.93], [4.49, 3.16, 41.24], [3.45, 4.99, 39.46], [5.55, 5.0, 37.7], [4.52, 3.17, 34.41], [3.47, 5.0, 32.65], [5.57, 5.01, 30.87], [7.64, 5.0, 41.24], [6.6, 6.83, 39.46], [-0.75, 1.33, 37.7], [7.65, 5.0, 34.41], [6.62, 6.82, 32.66], [-0.73, 1.35, 30.89], [1.34, 1.33, 41.24], [0.3, 3.16, 39.46], [2.4, 3.16, 37.7], [1.36, 1.33, 34.42], [0.33, 3.16, 32.68], [2.43, 3.16, 30.9]], "relaxed_positions_A": [[-1.17, 8.29, 6.77], [5.92, 5.42, 6.76], [8.28, 4.98, 7.33], [-3.53, 8.73, 7.33], [-3.53, 5.99, 8.92], [-1.17, 7.73, 8.92], [-3.53, 8.17, 9.49], [-1.17, 5.54, 9.48], [-1.18, 8.31, 12.7], [5.9, 5.44, 12.7], [8.27, 5.0, 13.27], [-3.54, 8.76, 13.27], [-3.54, 6.01, 14.86], [-1.18, 7.75, 14.86], [-3.54, 8.2, 15.43], [-1.18, 5.56, 15.43], [-1.18, 8.31, 18.61], [5.9, 5.44, 18.61], [8.27, 5.0, 19.18], [-3.54, 8.76, 19.18], [-3.54, 6.01, 20.77], [-1.18, 7.75, 20.77], [-3.54, 8.2, 21.34], [-1.18, 5.56, 21.34], [-1.18, 8.34, 24.56], [5.89, 5.46, 24.55], [8.26, 5.02, 25.12], [-3.55, 8.79, 25.12], [-3.55, 6.05, 26.68], [-1.18, 7.79, 26.72], [-3.55, 8.24, 27.28], [-1.21, 5.6, 27.25], [3.55, 2.79, 6.77], [1.19, 5.42, 6.76], [3.56, 4.98, 7.33], [1.19, 3.23, 7.33], [-8.26, 5.99, 8.92], [3.56, 2.22, 8.92], [1.2, 2.67, 9.49], [-5.89, 5.54, 9.48], [3.54, 2.81, 12.7], [1.18, 5.44, 12.7], [3.54, 5.0, 13.27], [1.18, 3.25, 13.27], [-8.27, 6.01, 14.86], [3.54, 2.25, 14.86], [1.18, 2.69, 15.43], [-5.9, 5.56, 15.43], [3.54, 2.81, 18.61], [1.18, 5.44, 18.61], [3.54, 5.0, 19.18], [1.18, 3.25, 19.18], [-8.27, 6.01, 20.77], [3.54, 2.25, 20.77], [1.18, 2.69, 21.34], [-5.9, 5.56, 21.34], [3.53, 2.83, 24.57], [1.18, 5.47, 24.57], [3.54, 5.02, 25.14], [1.17, 3.28, 25.13], [-8.27, 6.01, 26.74], [3.53, 2.28, 26.73], [1.14, 2.7, 27.29], [-5.88, 5.6, 27.28], [3.55, 8.29, 6.77], [-8.25, 5.42, 6.76], [-5.89, 4.98, 7.33], [1.19, 8.73, 7.33], [1.19, 5.99, 8.92], [3.56, 7.73, 8.92], [1.2, 8.17, 9.49], [3.56, 5.54, 9.48], [3.54, 8.31, 12.7], [-8.27, 5.44, 12.7], [-5.9, 5.0, 13.27], [1.18, 8.76, 13.27], [1.18, 6.01, 14.86], [3.54, 7.75, 14.86], [1.18, 8.2, 15.43], [3.54, 5.56, 15.43], [3.54, 8.31, 18.61], [-8.27, 5.44, 18.61], [-5.9, 5.0, 19.18], [1.18, 8.76, 19.18], [1.18, 6.01, 20.77], [3.54, 7.75, 20.77], [1.18, 8.2, 21.34], [3.54, 5.56, 21.34], [3.52, 8.33, 24.57], [-8.27, 5.47, 24.58], [-5.9, 5.02, 25.13], [1.18, 8.79, 25.15], [1.17, 6.03, 26.73], [3.54, 7.77, 26.72], [1.18, 8.22, 27.3], [3.53, 5.58, 27.3], [-1.17, 2.79, 6.77], [-3.53, 5.42, 6.76], [-1.17, 4.98, 7.33], [-3.53, 3.23, 7.33], [5.92, 5.99, 8.92], [-1.17, 2.22, 8.92], [-3.53, 2.67, 9.49], [8.28, 5.54, 9.48], [-1.18, 2.81, 12.7], [-3.54, 5.44, 12.7], [-1.18, 5.0, 13.27], [-3.54, 3.25, 13.27], [5.9, 6.01, 14.86], [-1.18, 2.25, 14.86], [-3.54, 2.69, 15.43], [8.27, 5.56, 15.43], [-1.18, 2.81, 18.61], [-3.54, 5.44, 18.61], [-1.18, 5.0, 19.18], [-3.54, 3.25, 19.18], [5.9, 6.01, 20.77], [-1.18, 2.25, 20.77], [-3.54, 2.69, 21.34], [8.27, 5.56, 21.34], [-1.18, 2.84, 24.53], [-3.56, 5.46, 24.53], [-1.19, 5.02, 25.1], [-3.55, 3.28, 25.09], [5.9, 6.02, 26.71], [-1.19, 2.25, 26.68], [-3.53, 2.71, 27.24], [8.25, 5.56, 27.28], [-1.76, 6.83, 41.28], [-2.81, 8.66, 39.51], [-0.71, 8.67, 37.75], [-1.79, 6.84, 34.4], [-2.84, 8.67, 32.63], [-0.75, 8.66, 30.86], [1.39, 8.67, 41.28], [0.34, 10.49, 39.51], [-7.0, 5.0, 37.75], [1.36, 8.67, 34.4], [0.3, 10.5, 32.64], [-7.06, 5.0, 30.89], [-4.91, 5.0, 41.28], [-5.96, 6.83, 39.51], [-3.85, 6.83, 37.75], [-4.94, 5.0, 34.41], [-5.99, 6.82, 32.65], [-3.89, 6.82, 30.88], [1.39, 5.0, 41.28], [0.34, 6.83, 39.51], [2.44, 6.83, 37.75], [1.37, 5.01, 34.41], [0.31, 6.84, 32.65], [2.41, 6.83, 30.88], [4.53, 6.83, 41.28], [3.49, 8.66, 39.51], [-3.85, 3.17, 37.75], [4.52, 6.83, 34.4], [3.45, 8.67, 32.66], [-3.9, 3.17, 30.91], [-1.76, 3.17, 41.28], [-2.81, 4.99, 39.51], [-0.71, 5.0, 37.75], [-1.78, 3.16, 34.41], [-2.83, 5.0, 32.66], [-0.73, 4.99, 30.91], [4.53, 3.17, 41.28], [3.49, 4.99, 39.51], [5.59, 5.0, 37.75], [4.52, 3.16, 34.39], [3.47, 5.0, 32.65], [5.56, 5.01, 30.86], [7.68, 5.0, 41.28], [6.64, 6.83, 39.51], [-0.71, 1.33, 37.75], [7.66, 5.0, 34.39], [6.61, 6.84, 32.65], [-0.74, 1.35, 30.88], [1.39, 1.33, 41.28], [0.34, 3.16, 39.51], [2.44, 3.17, 37.75], [1.37, 1.32, 34.41], [0.33, 3.16, 32.67], [2.42, 3.17, 30.89]], "largest_force_eV_per_A": 0.01}, "run_times": ["structure search with the learned potential PET-MAD and D3 (182 atoms): 243 s on 16 vCPUs (AMD EPYC).", "r²SCAN+rVV10 potentials and edges of a bulk crystal in our DFT code (8 atoms): 3 s on 16 vCPUs (AMD EPYC).", "HSE06 band edges of a bulk crystal in our DFT code (8 atoms): 5 s on 16 vCPUs (AMD EPYC).", "r²SCAN+rVV10 relaxation of a slab in our DFT code, 3 runs (54 to 182 atoms): 62 to 665 s each on 16 vCPUs (Intel Xeon).", "r²SCAN+rVV10 single point of a slab in our DFT code (182 atoms): 614 s on 60 vCPUs (Intel Xeon).", "r²SCAN+rVV10 single point of a slab in our DFT code, 2 runs (54 to 128 atoms): 187 to 214 s each on 16 vCPUs (Intel Xeon)."]}